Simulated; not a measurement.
{"formula": "Pd5AuSi", "space_group": "P4/mmm", "property": "plasma frequency and Fermi velocity", "method": {"name": "r²SCAN", "program": "The DFT code and BoltzTraP2 26.3.1", "known_error": "In our tests on 28 metals, its plasma frequencies missed the measured ones by 13% in the median and were mostly too high, most of all in the magnets Fe and FeSn, at 1.7 and 2.6 times the measured."}, "notes": ["BoltzTraP2 interpolated the bands from 450 irreducible k-points. The sums over the Fermi surface are at 300 K, without spin–orbit coupling. The plasma frequency is Drude's, unscreened. All electrons are taken to have one mean free path λ, which isn't calculated. Correlations that make electrons heavier are left out."], "values": {"plasma_frequency_eV": 5.66, "rms_fermi_velocity_1e5_m_per_s": 7.76, "resistivity_times_mean_free_path_1e-16_ohm_m2": 12.4, "lowest_plasma_frequency_eV": 4.7, "highest_plasma_frequency_eV": 6.09, "resistivity_times_mean_free_path_along_best_axis_1e-16_ohm_m2": 10.9, "resistivity_times_mean_free_path_along_worst_axis_1e-16_ohm_m2": 17.0}, "structure": {"cell": {"a": 3.941, "c": 6.947}, "sites": [["Pd", "1a", 0, 0, 0], ["Pd", "4i", 0, 0.5, 0.2975], ["Au", "1c", 0.5, 0.5, 0], ["Si", "1b", 0, 0, 0.5]], "relaxed_in": "r²SCAN", "starting_structure": "a guess, made by putting other elements into another crystal's structure, and relaxing or resizing it with learned potentials"}, "ground_state": {"method": "r²SCAN", "program": "dft", "energy_above_hull_meV_per_atom": 0, "magnetic_order": "none"}, "notes_on_the_results": {"notes": ["The plasma frequency is 6.09 eV in the ab plane and 4.70 along c, with a root mean square of 5.66. On their own k-mesh, these sums have 0.31 states per eV and atom at the Fermi level.", "The resistivity times λ is 10.9 × 10⁻¹⁶ Ω m² in the ab plane and 17.0 along c, with a harmonic mean of 12.4."]}, "run_times": {"this_property": ["r²SCAN single point with band energies, 2 runs (7 atoms, 392 k-points): 9 s (bands at 75 k-points) and 11 s (bands at 192 k-points) on 4 vCPUs (AMD EPYC).", "r²SCAN single point with band energies, 3 runs (7 atoms, 392 k-points): from 8 s (bands at 320 k-points) to 9 s (bands at 450 k-points) on 16 vCPUs (AMD EPYC), summing to 25 s.", "BoltzTraP2, band interpolation and Boltzmann transport, 3 runs (7 atoms, 6 bands): from 13 s (192 irreducible k-points) to 17 s (75 irreducible k-points) on 4 vCPUs (Intel Xeon), summing to 44 s.", "Together these used 11 vCPU-minutes."]}}